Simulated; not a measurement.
{"property": "nucleation of a metal on a surface: a small cluster, flat against heaped", "metal": "Pd", "atoms": 3, "substrate": "α-cristobalite SiO₂(101) with 2.4 OSiMe₃ and 2.4 OH per nm²", "series": ["Pd clusters on α-cristobalite SiO₂(101) with 2.4 OSiMe₃ and 2.4 OH per nm², by the number of atoms", "Clusters of 3 atoms on α-cristobalite SiO₂(101) with 2.4 OSiMe₃ and 2.4 OH per nm², by the metal", "Clusters of 3 Pd atoms, by the substrate"], "slab": "The slab was cut from the bulk crystal, with two sheets of tetrahedra. Its lowest layers are held at the bulk's places, and their cut bonds are capped with H. Its top was annealed with the learned potential PET-MAD-S 1.6, and r²SCAN+rVV10 then chose among several forms. SiMe₃ took the place of H in half of the silanols. Its cell has 160 atoms. The groups are crowded, and this is one of several ways to place them.", "method": "Plane-wave PAW DFT, with a dipole correction, a 2×2 k-mesh and 0.03 eV of Gaussian smearing, from which the energies are extrapolated to none. r²SCAN+rVV10 (cutoff 570 eV) chose the structures. PBEsol (510 eV) and rev-vdW-DF2 (510 eV) relaxed those again wherever they give a value, with no wider search. All are on r²SCAN+rVV10's lattice. In the DFT code each final energy had a search for lower electronic states with collinear spins, which doesn't try every magnetic order. There is no spin–orbit, zero-point or thermal term, and no vibrations were calculated. The free atom is in each method's lowest state, which needn't be the real atom's.", "search": "The learned potentials PET-MAD-S v1.6.0 and PET-OMat-S v1.0.0 (with D3) and a third one relaxed 410 random, grown and altered starts, and any that split or came within 4.3 Å of its periodic image was dropped. r²SCAN+rVV10 at 450 eV on a 1×1 k-mesh shifted off Γ began to relax 22 of their low structures, and went on with 6, of which 4 had the full settings. A potential also chose some of the relaxations' steps, but every structure here ends on DFT's own forces (at most 0.06 eV/Å, or 0.08 in the other relaxed methods).", "definitions": "A cluster is heaped if an atom sits on top of others, or stands over 1.2 Å above one and clearly further from the slab, so an upright one counts. Any other is called flat, and can be tilted, puckered or even three-dimensional. Either may be a saddle. One under which a bond of the slab has parted counts apart, as reacted. Reactions, alloying and defects weren't searched for. But for their difference, the energies are of the lower of flat and heaped, and a positive binding is a gain.", "known_errors": "This method missed our own marks against measurements. In r²SCAN+rVV10, dimers' binding on metals had a median error of 47% (0.09 eV; always guessing the measured median gives 34%), too strong in 6 of 14, with the right sign in 10 of 11 changes over 0.1 eV. Lone atoms' binding, nearly all on metals, had a median error of 26% (0.53 eV; always guessing the measured median gives 15%), too strong in 21 of 26, with the right sign in 48 of 62 changes over 0.1 eV. Whether the flat cluster of six is the lower gave the observed wetting in 50 of 59 pairs, and wrongly said 'wets' in 9 and 'does not wet' in 0, while guessing that metals alone are wetted gets 50. No nitride, silica or passivated face was among these. A search of twice the effort from another seed, on 25 random pairs of this sort, ended over 0.1 eV lower for 8 of 129 structures and as much higher for 1 (by at most 1.2 eV, or 11% of that one's binding against free atoms). It found 6 forms that the first hadn't, and missed 3. With a denser mesh (and a metal one layer thicker) or a wider sheet, the binding per atom of 12 clusters of four against free atoms moved by at most 0.09 eV (2%). Heaped less flat moved by at most 0.11 eV (10% of its mean size), but for one case whose new search missed the lowest heap, by 2.0 eV.", "doubts": ["Bulk Pd is magnetic in r²SCAN+rVV10, which the real metal isn't.", "Some of these results are doubtful; see the notes after them."], "note": "Its flat form's atoms differ in height by 1.2 Å, so that form isn't a level layer.", "energies_eV": {"heaped less flat, for the whole cluster (positive if flat is lower)": {"r²SCAN+rVV10": 0.32, "PBEsol": 0.24, "rev-vdW-DF2": 0.3}, "binding per atom, against lone adatoms": {"r²SCAN+rVV10": 0.3, "PBEsol": 0.18, "rev-vdW-DF2": 0.32}, "binding of the last atom, against a lone adatom": {"r²SCAN+rVV10": 0.62, "PBEsol": 0.31, "rev-vdW-DF2": 0.66}, "energy per atom over the bulk metal": {"r²SCAN+rVV10": 2.26, "PBEsol": 2.24, "rev-vdW-DF2": 2.15}, "binding per atom, against free atoms": {"r²SCAN+rVV10": 2.18, "PBEsol": 2.21, "rev-vdW-DF2": 1.87}}, "agreement_on_the_sign": {"heaped less flat, for the whole cluster (positive if flat is lower)": "all 3 methods agree", "binding per atom, against lone adatoms": "all 3 methods agree"}, "reacted_over_the_lowest_intact_in_r²SCAN+rVV10_eV": -0.61, "structures_in_r²SCAN+rVV10": {"surface_cell_ang": [[12.86, 0.0], [-2.05, 12.69]], "flat": {"shape": "planar", "raised_atoms": 0, "distances_between_neighbours_ang": [2.47, 2.48, 2.53], "each_atom's_nearest_in_the_slab_ang": ["H 1.99, H 2.00, C 2.38", "O 2.18, H 2.34", "H 2.01, H 2.09, C 2.47, O 2.57"], "heights_over_the_clean_slab's_highest_atom_but_H_ang": [-0.69, -1.86, -1.49], "largest_move_of_a_slab_atom_but_H_ang": 0.79, "bader_charge_e": 0.02, "atoms'_Hirshfeld_moments_muB": [0.0, 0.0, 0.0], "moment_of_the_cell_muB": 0.0, "highest_filled_and_lowest_empty_level_on_the_mesh_from_the_vacuum_eV": [-4.18, -3.11], "binding_within_the_cluster_lifted_off_and_frozen_eV": 4.22, "binding_of_that_frozen_cluster_to_the_slab_eV": 2.34, "distance_to_its_periodic_image_ang": 10.4, "atoms_from_its_middle_ang": ["Pd 0.01 -1.29 0.65", "Pd -1.22 0.50 -0.51", "Pd 1.21 0.79 -0.14"], "nearest_slab_atoms_ang": ["H -0.97 -2.81 -0.15", "H -1.61 -2.14 1.46", "H 2.91 -0.19 0.27", "H 1.53 -0.85 -1.38", "O -1.79 1.99 -2.01", "H -3.15 -0.78 -0.94", "H 3.46 1.36 -0.54", "C -1.65 -2.99 0.72", "C 3.64 0.66 0.28", "O 1.97 2.97 -1.28", "H 1.73 2.62 1.81", "H 3.57 1.19 1.23", "H -2.05 2.89 -1.79", "H -1.42 3.20 0.32", "O 2.18 -1.42 -1.89", "H -1.34 -3.90 1.23", "O -0.92 0.07 -3.56", "H -3.91 -0.67 0.65", "C -3.89 -1.24 -0.28", "Si -1.78 1.42 -3.55", "C 1.45 3.62 1.47", "H 0.36 3.62 1.37"]}, "heaped": {"shape": "planar", "raised_atoms": 1, "distances_between_neighbours_ang": [2.46, 2.46, 2.57], "each_atom's_nearest_in_the_slab_ang": ["H 1.80, C 2.38", "O 2.24, H 2.52", "H 1.95, H 2.20, C 2.43"], "heights_over_the_clean_slab's_highest_atom_but_H_ang": [-1.22, -2.54, -0.14], "largest_move_of_a_slab_atom_but_H_ang": 0.85, "bader_charge_e": 0.01, "atoms'_Hirshfeld_moments_muB": [0.0, 0.0, 0.0], "moment_of_the_cell_muB": 0.0, "highest_filled_and_lowest_empty_level_on_the_mesh_from_the_vacuum_eV": [-4.3, -3.23], "binding_within_the_cluster_lifted_off_and_frozen_eV": 4.21, "binding_of_that_frozen_cluster_to_the_slab_eV": 2.02, "distance_to_its_periodic_image_ang": 11.4, "atoms_from_its_middle_ang": ["Pd 1.05 1.02 0.08", "Pd -0.59 -0.26 -1.24", "Pd -0.46 -0.75 1.16"], "nearest_slab_atoms_ang": ["H 2.15 1.21 1.49", "H -2.28 -1.39 0.94", "H -1.14 -2.84 1.10", "O -0.53 0.46 -3.36", "H 1.92 -0.43 -1.47", "C 2.63 2.25 1.37", "C -2.17 -2.47 1.24", "H -0.26 3.26 0.26", "H 0.87 -2.67 -0.08", "O -1.37 -2.02 -3.09", "Si 2.18 3.58 0.12", "O 2.43 3.03 -1.43", "Si -0.48 -1.05 -4.02", "H -2.45 -2.57 2.29", "O -1.41 2.57 -2.10", "H 3.69 2.03 1.32", "H 2.42 2.70 2.35", "C 0.42 4.11 0.35", "O 2.69 -0.69 -2.03", "H -0.39 -3.44 -1.06", "Si -1.29 1.90 -3.56"]}, "reacted": {"shape": "planar", "distances_between_neighbours_ang": [2.56, 2.68, 2.77], "each_atom's_nearest_in_the_slab_ang": ["C 1.99", "H 1.64, O 2.34", "H 1.67, C 2.61, C 2.89"], "heights_over_the_clean_slab's_highest_atom_but_H_ang": [-2.57, -1.74, -1.2], "slab_bonds_parted": {"C–H": 1}, "largest_move_of_a_slab_atom_but_H_ang": 2.2, "bader_charge_e": 0.3, "atoms'_Hirshfeld_moments_muB": [0.0, 0.0, 0.0], "moment_of_the_cell_muB": 0.0, "highest_filled_and_lowest_empty_level_on_the_mesh_from_the_vacuum_eV": [-3.51, -2.29], "distance_to_its_periodic_image_ang": 10.3, "atoms_from_its_middle_ang": ["Pd 1.21 0.44 -0.74", "Pd -1.14 1.02 0.10", "Pd -0.07 -1.47 0.64"], "nearest_slab_atoms_ang": ["H -0.96 -0.17 1.20", "C 2.18 0.89 0.95", "H -1.32 -2.41 1.89", "H -3.21 0.87 -0.16", "H 1.32 -3.02 0.94", "O -0.91 2.59 -1.62", "O 0.13 0.44 -2.83", "H 0.19 -3.62 -0.34", "H 0.07 2.97 0.93", "O 3.29 -0.62 -1.56", "H 3.05 0.22 1.02", "C 1.22 -3.66 0.04", "H 1.59 0.76 1.86", "C -3.78 1.09 0.77", "H -3.50 2.08 1.14", "H -3.51 0.35 1.53", "C -1.76 -3.44 1.90", "Si 2.50 2.69 0.64", "H -1.39 3.43 -1.62", "H 1.88 -3.25 -0.73", "H 4.13 -0.42 -1.13", "H -0.96 -4.17 1.86", "O 3.14 2.95 -0.89", "Si 0.16 -1.08 -3.44", "O -0.71 -2.08 -2.53", "Si -0.65 1.85 -3.05", "O 1.70 -1.57 -3.43"]}}, "lone_adatom": {"binding_against_the_free_atom_eV": {"r²SCAN+rVV10": 1.89, "PBEsol": 2.02, "rev-vdW-DF2": 1.55}, "in_r²SCAN+rVV10": {"each_atom's_nearest_in_the_slab_ang": ["H 1.88, H 1.91, H 2.03, C 2.31, C 2.32"], "heights_over_the_clean_slab's_highest_atom_but_H_ang": [-1.42], "largest_move_of_a_slab_atom_but_H_ang": 0.6, "bader_charge_e": 0.0, "atoms'_Hirshfeld_moments_muB": [0.0], "moment_of_the_cell_muB": 0.0, "highest_filled_and_lowest_empty_level_on_the_mesh_from_the_vacuum_eV": [-4.72, -1.04]}}, "free_atom's_unpaired_electrons": {"r²SCAN+rVV10": 0.0, "PBEsol": 0.0, "rev-vdW-DF2": 0.0, "HSE06+D3(BJ)": 0.0}, "bulk_metal_cohesive_energy_eV": {"r²SCAN+rVV10": 4.44, "PBEsol": 4.44, "rev-vdW-DF2": 4.02}, "clean_slab_in_r²SCAN+rVV10": {"band_edges_from_the_vacuum_on_a_2x2_mesh_through_Gamma_eV": [-6.86, -0.93]}, "other_runs": "Those of the lone adatom, the clean slab and the other references are in this pair's record of two atoms, and each smaller cluster's in its own.", "notes_on_the_results": {"doubts": ["Under the lone adatom, a slab atom over 4.5 Å away moved by 0.6 Å, so its energy may include a change of the surface itself.", "The lone adatom lies 1.4 Å below the slab's highest atom but H, and so in the surface or a hollow of it.", "Under the flat cluster of 2, a slab atom over 4.5 Å away moved by 1.4 Å, so its energy may include a change of the surface itself.", "An atom of the flat cluster of 2 lies 1.3 Å below the slab's highest atom but H, and so in the surface or a hollow of it.", "Under the heaped cluster of 2, a slab atom over 4.5 Å away moved by 2.0 Å, so its energy may include a change of the surface itself.", "An atom of the heaped cluster of 2 lies 2.6 Å below the slab's highest atom but H, and so in the surface or a hollow of it.", "Under the flat cluster, a slab atom over 4.5 Å away moved by 0.7 Å, so its energy may include a change of the surface itself.", "An atom of the flat cluster lies 1.9 Å below the slab's highest atom but H, and so in the surface or a hollow of it.", "Under the heaped cluster, a slab atom over 4.5 Å away moved by 0.8 Å, so its energy may include a change of the surface itself.", "An atom of the heaped cluster lies 2.5 Å below the slab's highest atom but H, and so in the surface or a hollow of it.", "With 1, 2 and 3 Pd a reacted structure lies lower in r²SCAN+rVV10, so the intact ones that the energies use are only metastable."]}, "run_times": ["relaxations with a learned potential, and not DFT, 4 runs (163 atoms): 1 to 36 s each on one shared H100.", "search for a cluster's structures on the learned potential PET-MAD-S v1.6.0 (163 atoms): 1,856 s on 8 vCPUs (AMD EPYC).", "search for a cluster's structures on the learned potential PET-OMat-S v1.0.0 (163 atoms): 1,389 s on 8 vCPUs (Intel Xeon).", "r²SCAN+rVV10 points of a first look at a cluster, in the DFT code, 12 runs (163 atoms): 12 to 18 s each on one H100.", "r²SCAN+rVV10 points of a first look at a cluster (first steps chosen on PET-MAD-S v1.6.0, corrected to them), in the DFT code, 4 runs (163 atoms): 23 to 25 s each on one H100.", "r²SCAN+rVV10 points of a first look at a cluster (first steps chosen on PET-OMat-S v1.0.0, corrected to them), in the DFT code, 6 runs (163 atoms): 22 to 28 s each on one H100.", "r²SCAN+rVV10 points that relax a cluster (first steps chosen on PET-MAD-S v1.6.0, corrected to them), in the DFT code, 3 runs (163 atoms): 17 to 52 s each on one H100.", "r²SCAN+rVV10 points that relax a cluster, in the DFT code, 3 runs (163 atoms): 12 to 18 s each on one H100.", "r²SCAN+rVV10 points that relax a cluster, with the search for lower states (first steps chosen on PET-MAD-S v1.6.0, corrected to them), in the DFT code, 2 runs (163 atoms): 52 to 57 s each on one H100.", "r²SCAN+rVV10 points that relax a cluster, with the search for lower states, in the DFT code, 2 runs (163 atoms): 30 to 32 s each on one H100.", "PBEsol points that relax a cluster, with the search for lower states (first steps chosen on PET-MAD-S v1.6.0, corrected to them), in the DFT code (163 atoms): 59 s on one H100.", "rev-vdW-DF2 points that relax a cluster, with the search for lower states (first steps chosen on PET-MAD-S v1.6.0, corrected to them), in the DFT code (163 atoms): 33 s on one H100.", "r²SCAN+rVV10 single points of a cluster lifted off its slab, with the search for lower states, in the DFT code, 2 runs (3 atoms): 21 to 34 s each on one H100.", "PBEsol points that relax a cluster, with the search for lower states, in the DFT code (163 atoms): 39 s on one H100.", "rev-vdW-DF2 points that relax a cluster, with the search for lower states, in the DFT code (163 atoms): 35 s on one H100."]}